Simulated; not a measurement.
{"property": "how strain changes a point defect's energies", "host": "zinc-blende GaAs", "formula": "GaAs", "defect": "N on a site of As paired with a vacancy of As", "symbol": "N_As–v_As", "method": "Plane-wave PAW DFT, in a supercell of 256 sites with one k-point away from Γ, Gaussian smearing of 0.01 eV and no symmetry, at 0 K and without vibrations, dispersion or spin–orbit coupling. Each charge starts from its own lowest site, structure and spin, which a search of many sites, rebonded shapes and random moves had found in r²SCAN and HSE06, without strain and with an older build. Other low shapes or spins were tried again here, and any that came lower was taken. HSE06 relaxed the atoms to 0.005 eV/Å without strain, and to 0.01 at each strain of the series. DD-r²SCAN and r²SCAN each moved the atoms again, without strain. Each method has its own lattice and elastic constants, and its cutoff's middle is 510 eV in HSE06, 570 eV in DD-r²SCAN and 570 eV in r²SCAN. DD-r²SCAN is a dielectric-dependent global hybrid on r²SCAN, whose 8.6% of exact exchange is the inverse of r²SCAN's optical permittivity. G₀W₀ gives only the slope of the host's gap, on r²SCAN's orbitals and lattice and among 6×6×6 k-points, and warned that its gap or screening isn't converged. Each relaxed cell was searched for lower electronic states. A strained one starts from the unstrained structure and magnetic order, so another form may come lower under strain. Dipoles come from the stress less the perfect supercell's, averaged over the defect's own symmetry. Charged formation energies have Kumagai and Oba's correction, with r²SCAN's static permittivity and its slope in the strain. Their dipoles take the band edge's own slope, in place of the program's estimated offset.", "known_error": "Against measurements, and as a share of their mean size, HSE06 missed the volumes of 12 dopants in Si, Ge, GaAs and diamond by 20% on average, the pressure shifts of 16 levels in Si, Ge, GaAs and InP by 19%, and the traceless dipoles of 6 defects in Si and diamond by 26%, with every clear sign right. Most of those levels' shifts are largely the band's own. No other host was checked, and so no oxide or nitride.", "definitions": "Strain and stress are positive in tension. The conventional cell's a lies along x and its b in the plane of x and y, and tensors are listed as xx, yy, zz, yz, xz and xy. The elastic dipole is minus the formation energy's slope in the strain, with the atoms' chemical potentials fixed. The relaxation volume is that energy's slope in the pressure, where 1 Å³ is 6.24 meV/GPa. It's the crystal's change of volume at a fixed number of sites. An atom's listed neighbours are only its nearest, and may leave out bonds that are over about a tenth longer. So these volumes and the series leave out the new site that a vacancy's atom may take elsewhere, which its formation volume and enthalpy would include. A charged defect's values depend on where its electrons go, and have the Fermi level tied to the valence band's top unless they name the conduction band. Where a strain splits either edge, dipoles and slopes take its mean, while the series takes the highest valence state and the lowest conduction one. Under biaxial strain the crystal is a film on the named plane with a free face, and under uniaxial stress a bar along the named direction with free sides, both by linear elasticity. Slopes are for the printed orientation under each equivalent plane or direction. The series takes at each sign the one that lowers the energy most, as if the defect could turn. Each charge is oriented and turned by itself, so the difference of two charges' printed slopes needn't be a level's.", "notes": ["In HSE06 the correction for the charge's images gives +3 Å³ of the relaxation volume of the charge +3, which is less sure for that."], "host_crystal": {"space_group": "F-43m", "a_b_c_Å": {"HSE06": [5.683, 5.683, 5.683], "DD-r²SCAN": [5.658, 5.658, 5.658], "r²SCAN": [5.668, 5.668, 5.668]}, "volume_per_atom_Å3": {"HSE06": 22.95, "DD-r²SCAN": 22.64, "r²SCAN": 22.76}, "bulk_modulus_GPa": {"HSE06": 72, "DD-r²SCAN": 75, "r²SCAN": 72}, "elastic_constants_in_HSE06_GPa": {"C11": 117, "C12": 50, "C44": 60}, "band_gap_eV": {"HSE06": 1.29, "DD-r²SCAN": 1.4, "r²SCAN": 0.96}, "gap_under_pressure_meV_per_GPa": {"HSE06": 118.0, "DD-r²SCAN": 113.3, "r²SCAN": 110.7, "G₀W₀": 123.9}, "dipole_to_add_per_unit_charge_for_the_conduction_band_in_HSE06_eV": [8.5, 8.5, 8.5, 0.0, 0.0, 0.0]}, "states": [{"charge": 3, "net_spin_μB": 0, "structure_in_HSE06": {"point_group_within_0.04_Å": "m", "in_words": "One N has 4 Ga at 1.96 to 2.13 Å, and lies on a site of As, which in the perfect crystal has 4 neighbours at a mean 2.46 Å. A site of As, which in the perfect crystal has 4 neighbours at a mean 2.46 Å, is empty, with 4 Ga at 2.98 to 3.16 Å from its middle. The host's other largest moves are Ga by 0.79 Å, Ga by 0.55 Å, Ga by 0.52 Å and Ga by 0.51 Å.", "nearest_atoms_Å": ["N 1.46 1.46 0.02", "Ga 0.52 0.52 1.45", "Ga 2.65 0.22 -1.17", "Ga 0.22 2.65 -1.17", "Ga 2.71 2.71 1.21", "Ga -3.18 0.27 -1.73", "Ga 0.27 -3.18 -1.73", "Ga -3.21 -3.21 1.70"]}, "Bader_charges_and_volumes_in_HSE06": "N -1.55 e and 17.2 Å³; the perfect host's As -0.81 e and 29.4 Å³; the perfect host's Ga +0.81 e and 16.5 Å³", "elastic_dipole_eV": {"HSE06": [-0.7, -0.7, -4.6, 0.4, 0.4, 2.6], "DD-r²SCAN": [-0.6, -0.6, -4.6, 0.4, 0.4, 2.6], "r²SCAN": [-0.4, -0.4, -4.3, 0.4, 0.4, 2.6]}, "relaxation_volume_Å3": {"HSE06": -4.4, "DD-r²SCAN": -4.1, "r²SCAN": -3.7}, "relaxation_volume_with_the_Fermi_level_at_the_conduction_band_Å3": {"HSE06": 52.3, "DD-r²SCAN": 50.4, "r²SCAN": 49.5}, "slopes_of_the_formation_energy": {"meV_per_%_of_biaxial_strain": {"(0 0 1)": {"HSE06": -25, "DD-r²SCAN": -28, "r²SCAN": -30}, "(0 1 0), (1 0 0)": {"HSE06": 47, "DD-r²SCAN": 47, "r²SCAN": 43}}, "meV_per_%_of_strain_under_uniaxial_stress": {"[1 1 0]": {"HSE06": -39, "DD-r²SCAN": -41, "r²SCAN": -41}, "[1 -1 0]": {"HSE06": 14, "DD-r²SCAN": 13, "r²SCAN": 12}, "[1 0 -1], [0 1 -1]": {"HSE06": 27, "DD-r²SCAN": 27, "r²SCAN": 26}, "[0 1 1], [1 0 1]": {"HSE06": 19, "DD-r²SCAN": 19, "r²SCAN": 17}}}}, {"charge": 1, "net_spin_μB": 0, "structure_in_HSE06": {"point_group_within_0.04_Å": "1", "in_words": "One N has 4 Ga at 1.96 to 2.11 Å, and lies on a site of As, which in the perfect crystal has 4 neighbours at a mean 2.46 Å. A site of As, which in the perfect crystal has 4 neighbours at a mean 2.46 Å, is empty, with 2 Ga at 2.00 to 2.03 Å, 1 Ga at 2.83 Å and 1 Ga at 3.09 Å from its middle. The host's other largest moves are Ga by 0.73 Å, Ga by 0.54 Å, Ga by 0.53 Å and Ga by 0.40 Å.", "nearest_atoms_Å": ["N 1.45 1.46 0.02", "Ga 0.49 0.48 1.41", "Ga -0.42 -2.82 -1.06", "Ga -2.52 -2.84 1.00", "Ga 0.22 2.64 -1.17", "Ga 2.58 0.18 -1.21", "Ga 2.69 2.69 1.20", "Ga -3.09 0.16 -1.65"]}, "Bader_charges_and_volumes_in_HSE06": "N -1.55 e and 16.9 Å³", "elastic_dipole_eV": {"HSE06": [-16.3, -12.2, -20.3, 0.6, 5.9, 2.8], "DD-r²SCAN": [-16.5, -12.4, -20.6, 0.6, 5.9, 2.8], "r²SCAN": [-15.9, -12.1, -19.9, 0.6, 5.6, 2.8]}, "relaxation_volume_Å3": {"HSE06": -36.2, "DD-r²SCAN": -35.2, "r²SCAN": -35.3}, "relaxation_volume_with_the_Fermi_level_at_the_conduction_band_Å3": {"HSE06": -17.3, "DD-r²SCAN": -17.1, "r²SCAN": -17.6}, "slopes_of_the_formation_energy": {"meV_per_%_of_biaxial_strain": {"(0 0 1)": {"HSE06": 113, "DD-r²SCAN": 112, "r²SCAN": 110}, "(0 1 0)": {"HSE06": 262, "DD-r²SCAN": 264, "r²SCAN": 255}, "(1 0 0)": {"HSE06": 187, "DD-r²SCAN": 189, "r²SCAN": 184}}, "meV_per_%_of_strain_under_uniaxial_stress": {"[1 1 0]": {"HSE06": 27, "DD-r²SCAN": 27, "r²SCAN": 26}, "[1 -1 0]": {"HSE06": 84, "DD-r²SCAN": 84, "r²SCAN": 82}, "[1 0 -1]": {"HSE06": 188, "DD-r²SCAN": 190, "r²SCAN": 182}, "[0 1 1]": {"HSE06": 85, "DD-r²SCAN": 87, "r²SCAN": 84}, "[0 1 -1]": {"HSE06": 98, "DD-r²SCAN": 99, "r²SCAN": 97}, "[1 0 1]": {"HSE06": 69, "DD-r²SCAN": 70, "r²SCAN": 68}}}}, {"charge": -1, "net_spin_μB": 0, "structure_in_HSE06": {"point_group_within_0.04_Å": "1", "in_words": "One N has 4 Ga at 2.03 to 2.11 Å, and lies on a site of As, which in the perfect crystal has 4 neighbours at a mean 2.46 Å. A site of As, which in the perfect crystal has 4 neighbours at a mean 2.46 Å, is empty, with 3 Ga at 2.01 to 2.07 Å and 1 Ga at 2.36 Å from its middle. The host's other largest moves are Ga by 0.70 Å, Ga by 0.69 Å, Ga by 0.62 Å and Ga by 0.58 Å.", "nearest_atoms_Å": ["N 0.04 -1.47 1.41", "Ga 0.95 2.93 -0.45", "Ga -1.19 -2.59 2.59", "Ga 0.96 -0.08 -2.29", "Ga 1.17 -0.19 2.54", "Ga 1.23 -2.67 0.27", "Ga -1.03 2.97 -2.44", "Ga -0.87 -0.30 -0.09"]}, "Bader_charges_and_volumes_in_HSE06": "N -1.55 e and 16.5 Å³", "elastic_dipole_eV": {"HSE06": [-28.1, -14.3, -29.3, -2.4, 0.0, -0.8], "DD-r²SCAN": [-28.5, -14.3, -29.8, -2.4, -0.1, -0.7], "r²SCAN": [-27.6, -14.1, -28.8, -2.5, 0.0, -0.7]}, "relaxation_volume_Å3": {"HSE06": -53.1, "DD-r²SCAN": -51.8, "r²SCAN": -51.9}, "relaxation_volume_with_the_Fermi_level_at_the_conduction_band_Å3": {"HSE06": -72.0, "DD-r²SCAN": -69.9, "r²SCAN": -69.7}, "slopes_of_the_formation_energy": {"meV_per_%_of_biaxial_strain": {"(0 0 1)": {"HSE06": 174, "DD-r²SCAN": 173, "r²SCAN": 171}, "(0 1 0)": {"HSE06": 453, "DD-r²SCAN": 461, "r²SCAN": 443}, "(1 0 0)": {"HSE06": 197, "DD-r²SCAN": 197, "r²SCAN": 193}}, "meV_per_%_of_strain_under_uniaxial_stress": {"[1 1 0]": {"HSE06": 93, "DD-r²SCAN": 92, "r²SCAN": 91}, "[1 -1 0]": {"HSE06": 78, "DD-r²SCAN": 78, "r²SCAN": 77}, "[1 0 -1], [1 0 1]": {"HSE06": 222, "DD-r²SCAN": 227, "r²SCAN": 218}, "[0 1 1]": {"HSE06": 121, "DD-r²SCAN": 121, "r²SCAN": 120}, "[0 1 -1]": {"HSE06": 72, "DD-r²SCAN": 72, "r²SCAN": 70}}}}], "levels": [{"transition": "(+3/+1)", "notes": ["In r²SCAN it lies outside the gap."], "above_the_valence_band_eV": {"HSE06": 0.12, "DD-r²SCAN": 0.03, "r²SCAN": -0.17}, "growth_of_its_distance_from_the_valence_band_meV_per_GPa": {"HSE06": -99, "DD-r²SCAN": -97, "r²SCAN": -99}, "growth_of_its_distance_from_the_conduction_band_meV_per_GPa": {"HSE06": 217, "DD-r²SCAN": 211, "r²SCAN": 209}}, {"transition": "(+1/-1)", "above_the_valence_band_eV": {"HSE06": 0.78, "DD-r²SCAN": 0.73, "r²SCAN": 0.52}, "growth_of_its_distance_from_the_valence_band_meV_per_GPa": {"HSE06": -53, "DD-r²SCAN": -52, "r²SCAN": -52}, "growth_of_its_distance_from_the_conduction_band_meV_per_GPa": {"HSE06": 171, "DD-r²SCAN": 165, "r²SCAN": 163}}], "agreement_of_the_methods": "Each of the defect's volumes and slopes has 3 methods. Of the 33 that aren't close to zero, they agree on every sign, and their range is a median 3% of the largest size. They agree on the order of the charges' volumes.", "series_in_HSE06": {"hydrostatic_pressure": {"volume_change_%": [-1.5, 0.0, 1.5], "pressure_GPa": [1.12, 0.0, -1.04], "band_gap_eV": [1.413, 1.285, 1.158], "charge_+3": {"change_in_formation_energy_meV": [-34, 0, 26], "the_same_at_the_conduction_band_meV": [349, 0, -356], "mean_distance_from_N_to_its_4_nearest_Ga_Å": [2.052, 2.063, 2.074], "mean_distance_from_an_empty_site_of_As_to_its_neighbours_Å": [3.002, 3.032, 3.061]}, "charge_+1": {"change_in_formation_energy_meV": [-255, 0, 232], "the_same_at_the_conduction_band_meV": [-127, 0, 105], "mean_distance_from_N_to_its_4_nearest_Ga_Å": [2.051, 2.061, 2.072], "mean_distance_from_an_empty_site_of_As_to_its_neighbours_Å": [2.451, 2.486, 2.524]}, "charge_-1": {"change_in_formation_energy_meV": [-374, 0, 344], "mean_distance_from_N_to_its_4_nearest_Ga_Å": [2.05, 2.059, 2.068], "mean_distance_from_an_empty_site_of_As_to_its_neighbours_Å": [2.095, 2.122, 2.15]}, "(+3/+1)_above_the_valence_band_eV": [0.011, 0.121, 0.224], "(+1/-1)_above_the_valence_band_eV": [0.718, 0.778, 0.834]}, "biaxial_strain_on_(0 0 1)_unless_another_is_named": {"strain_%": [-2.0, -1.0, 0.0, 1.0, 2.0], "stress_GPa": [-2.67, -1.29, 0.0, 1.2, 2.32], "volume_change_per_unit_strain": 1.15, "band_gap_eV": [1.393, 1.343, 1.285, 1.115, 0.947], "rise_of_the_valence_top_beyond_its_mean_slope_meV": [83, 39, 0, 72, 139], "what_spin–orbit_coupling_would_add_to_that_rise_meV": [1, 0, 0, -30, -49], "charge_+3": {"plane": ["(0 1 0)", "(0 1 0)", null, "(0 0 1)", "(0 0 1)"], "change_in_formation_energy_meV": [87, 54, 0, 178, 323], "the_same_at_the_conduction_band_meV": [411, 227, 0, -333, -692], "mean_distance_from_N_to_its_4_nearest_Ga_Å": [2.044, 2.053, 2.063, 2.07, 2.075], "mean_distance_from_an_empty_site_of_As_to_its_neighbours_Å": [2.986, 3.009, 3.032, 3.055, 3.076]}, "charge_+1": {"plane": ["(0 1 0)", "(0 1 0)", null, "(0 0 1)", "(0 0 1)"], "change_in_formation_energy_meV": [-512, -240, 0, 171, 315], "the_same_at_the_conduction_band_meV": [-404, -182, 0, 1, -23], "mean_distance_from_N_to_its_4_nearest_Ga_Å": [2.043, 2.052, 2.061, 2.068, 2.074], "mean_distance_from_an_empty_site_of_As_to_its_neighbours_Å": [2.456, 2.47, 2.486, 2.521, 2.553]}, "charge_-1": {"plane": ["(0 1 0)", "(0 1 0)", null, "(0 0 1)", "(0 0 1)"], "change_in_formation_energy_meV": [-1079, -515, 0, 93, 170], "mean_distance_from_N_to_its_4_nearest_Ga_Å": [2.044, 2.052, 2.059, 2.066, 2.072], "mean_distance_from_an_empty_site_of_As_to_its_neighbours_Å": [2.104, 2.113, 2.122, 2.148, 2.175]}, "(+3/+1)_above_the_valence_band_eV": [-0.179, -0.026, 0.121, 0.118, 0.117], "notes": ["At -2% and -1%, (+3/+1) lies in the valence band, so the charge +3 isn't stable in the gap there, though the supercell holds it."], "(+1/-1)_above_the_valence_band_eV": [0.494, 0.641, 0.778, 0.739, 0.705]}, "uniaxial_stress_along_[1 1 0]_unless_another_is_named": {"strain_%": [-1.0, 0.0, 1.0], "stress_GPa": [-1.25, 0.0, 1.19], "volume_change_per_unit_strain": 0.56, "band_gap_eV": [1.271, 1.285, 1.201], "rise_of_the_valence_top_beyond_its_mean_slope_meV": [60, 0, 34], "what_spin–orbit_coupling_would_add_to_that_rise_meV": [-25, 0, -7], "charge_+3": {"direction": ["[1 0 -1]", null, "[1 1 0]"], "change_in_formation_energy_meV": [144, 0, 58], "the_same_at_the_conduction_band_meV": [101, 0, -194], "mean_distance_from_N_to_its_4_nearest_Ga_Å": [2.059, 2.063, 2.065], "mean_distance_from_an_empty_site_of_As_to_its_neighbours_Å": [3.02, 3.032, 3.044]}, "charge_+1": {"direction": ["[1 0 -1]", null, "[1 1 0]"], "change_in_formation_energy_meV": [-136, 0, 56], "the_same_at_the_conduction_band_meV": [-150, 0, -29], "mean_distance_from_N_to_its_4_nearest_Ga_Å": [2.057, 2.061, 2.063], "mean_distance_from_an_empty_site_of_As_to_its_neighbours_Å": [2.488, 2.486, 2.503]}, "charge_-1": {"direction": ["[1 0 1]", null, "[0 1 -1]"], "change_in_formation_energy_meV": [-292, 0, 33], "mean_distance_from_N_to_its_4_nearest_Ga_Å": [2.055, 2.059, 2.062], "mean_distance_from_an_empty_site_of_As_to_its_neighbours_Å": [2.117, 2.122, 2.134]}, "(+3/+1)_above_the_valence_band_eV": [-0.019, 0.121, 0.12], "notes": ["At -1%, (+3/+1) lies in the valence band, so the charge +3 isn't stable in the gap there, though the supercell holds it."], "(+1/-1)_above_the_valence_band_eV": [0.7, 0.778, 0.766]}}, "run_times": ["r²SCAN relaxation and search for lower states of the perfect supercell, in the DFT code (256 atoms): 332 s on 32 vCPUs (AMD EPYC).", "r²SCAN relaxation, in the DFT code, 7 runs (255 atoms): 180 to 391 s each on 32 vCPUs (AMD EPYC, Intel Xeon).", "HSE06 relaxation and search for lower states of the perfect supercell, in the DFT code (256 atoms): 126 s on one H200.", "HSE06 relaxation and search for lower states, in the DFT code, 3 runs (255 atoms): 127 to 136 s each on one H200.", "HSE06 relaxations and searches for lower states under strain of the perfect supercell, in the DFT code, 2 runs (256 atoms): 252 to 480 s each on one H100.", "HSE06 relaxations and searches for lower states under strain of the perfect supercell, in the DFT code, 5 runs (256 atoms): 241 to 459 s each on one H200.", "HSE06 relaxations and searches for lower states under strain, in the DFT code, 3 runs (255 atoms): 973 to 1,002 s each on one H200.", "DD-r²SCAN relaxation and search for lower states of the perfect supercell, in the DFT code (256 atoms): 180 s on one H100.", "DD-r²SCAN relaxation and search for lower states, in the DFT code, 3 runs (255 atoms): 169 to 173 s each on one H200.", "r²SCAN relaxation and search for lower states, in the DFT code, 3 runs (255 atoms): 400 to 652 s each on 32 vCPUs (AMD EPYC)."]}